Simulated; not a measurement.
{"material": "I4/mmm Sr₂ZnN₂(001) on Fm-3m PbSe(100)", "family": "junctions of semiconductors and insulators", "design": {"substrate": "PbSe", "film": "Sr2ZnN2", "fit": 1}, "method": "One abrupt interface between two stoichiometric slabs in vacuum, at 0 K, with the film strained to the substrate. Indices are on the axes of each space group's standard setting. Each crystal was relaxed beforehand in r²SCAN+rVV10 in VASP. The learned potential PET-MAD ranked its faces and endings, and with D3 chose the arrangement, and but for magnetic metals and some other magnets set the film's thinning and inner displacements and each slab's far face, which DFT holds as they are. r²SCAN+rVV10 in our DFT code (PAW, 480 eV, dipole correction) relaxed up to 6 Å on each side of the interface, and the same atoms of each slab alone, for up to three pairs of endings. The values are those of the pair with the highest work of separation less the cost of its two cuts, which is the potential's less what the bare slabs gain in DFT. Band edges are those of the unstrained bulk crystals in HSE06, plus any spin–orbit shift, lined up by the atoms' potentials in each slab's middle, and followed to the interface along any field there. The spin–orbit shifts of PbSe are HSE06's own, on that build. They're how far the whole zone's edges move, against the mean potential, when the coupling is turned on. The spin–orbit shifts of Sr₂ZnN₂ are from r²SCAN in VASP.", "check_against_measurements": {"summary": "The valence offsets were compared with published measurements on 103 pairs, whatever face was measured, and the conduction offsets on 40, many of them derived from measured gaps. They were 0.91 and 0.93 eV off (root mean square). Half of the valence offsets were within 0.38 eV, but 19 missed by over 1 eV, and the worst by 3.9 eV. Sorted afterwards, those with a face that is said to be made neutral by a partly filled plane, or with a warning of a field, did no better than predicting no change, and those with a gap of over 6 eV were about 1.2 eV off. The work and the dipole are unchecked. About a fifth of the library was added after this comparison: most of its magnets, ordered alloys and semimetals, every crystal of over 24 atoms, and those with Pr, Nd or a noble gas.", "properties": {"valence offset": {"bar": "missed, with a mean error in a change of 0.92 eV, against a bar of 0.35 and 1.76 for predicting no change", "least_change_taken_as_resolved": "0.95 eV"}, "conduction offset": {"bar": "missed, with a mean error in a change of 0.70 eV, against a bar of 0.35 and 1.42 for predicting no change", "least_change_taken_as_resolved": "0.95 eV"}}}, "known_limit": "Our DFT code often warns that a k-mesh, which is shifted off Γ, lacks the crystal's symmetry. For 107 bulk crystals with that warning, the HSE06 gaps were within 0.1 eV of VASP's. Its effect on the slabs is untested.", "warnings": ["Nothing tests how far the two crystals would react in time, or whether this interface could be grown. Other faces, endings or oxygen contents can give very different values."], "caution": "Some of these results are doubtful; see the notes after them.", "substrate": {"formula": "PbSe", "space_group": "Fm-3m", "lattice_lengths_A": [6.145, 6.145, 6.145], "face": "(100)", "cells_in_the_ending": 1, "outer_planes_before_relaxing": "PbSe, PbSe at 3.1 Å", "on_the_relaxed_bare_face": "each element's outermost atom lies at a depth of 0.0 Å for Se and 0.0 Å for Pb", "hse06_gap_eV": 0.15, "r2scan_rvv10_gap_without_spin_orbit_coupling_eV": 0.57, "spin_orbit_coupling_included": true, "bare_ionisation_energy_eV": 4.46, "bare_electron_affinity_eV": 4.3}, "film": {"formula": "Sr2ZnN2", "space_group": "I4/mmm", "lattice_lengths_A": [3.841, 3.841, 12.784], "face": "(001)", "cells_in_the_ending": 1, "outer_planes_before_relaxing": "SrN, Zn at 2.0 Å", "on_the_relaxed_bare_face": "each element's outermost atom lies at a depth of 0.0 Å for Sr, 0.2 Å for N and 2.0 Å for Zn", "note": "The lattice lengths are the unstrained crystal's, and the bare levels the strained film's.", "hse06_gap_eV": 1.62, "r2scan_rvv10_gap_without_spin_orbit_coupling_eV": 1.08, "spin_orbit_coupling_included": true, "bare_ionisation_energy_eV": 2.33, "bare_electron_affinity_eV": 0.71}, "fit": "5 cells of Sr₂ZnN₂(001) on 4 of PbSe(100), with [120] along [011], in 75.5 Å² and 164 atoms; the film is strained by +1.2% and +1.2% in the plane and −0.3% along its normal", "values": {"valence_offset_eV": 0.13, "conduction_offset_eV": 1.6, "work_of_separation_J_per_m2": 0.69, "shortest_distance_across_A": 2.4, "interface_dipole_eV": -2.0, "alignment": "between types I and II, as the two valence edges are nearly level"}, "standard_errors": {}, "definitions": {"valence_offset_eV": "The film's valence edge less the substrate's.", "conduction_offset_eV": "The film's conduction edge less the substrate's.", "work_of_separation_J_per_m2": "The energy to part the interface into two relaxed slabs, with the film still strained.", "shortest_distance_across_A": "The shortest distance between an atom of the substrate and one of the film.", "interface_dipole_eV": "How far joining raises the film's levels against the substrate's, from where a common vacuum level puts them."}, "search": ["the learned potential PET-MAD, with D3's dispersion, relaxed 32 placings, and has a work of separation of 0.69 J/m² for this one", "PbSe ends, before relaxing and in one cell of its face, in PbSe, PbSe at 3.1 Å", "Sr₂ZnN₂ ends, before relaxing and in one cell of its face, in SrN, Zn at 2.0 Å"], "other_endings": [], "bonding": "shortest distance across 2.40 Å (N–Pb, the film's atom first); contacts within 1.17 times their covalent radii and 0.7 Å of both atoms' shortest: N–Pb 2.6 per nm² at 2.40 Å, Sr–Se 6.6 per nm² at 3.09–3.58 Å, Sr–Pb 2.6 per nm² at 3.43 Å", "structure": {"cell_A": [[8.69, 0.0, 0.0], [0.0, 8.69, 0.0], [0.0, 0.0, 61.44]], "symbols": "Pb Se Pb Se Pb Se Pb Se Pb Se Pb Se Pb Se Pb Se Pb Se Pb Se Pb Se Pb Se Pb Se Pb Se Pb Se Pb Se Pb Se Pb Se Pb Se Pb Se Pb Se Pb Se Pb Se Pb Se Pb Se Pb Se Pb Se Pb Se Pb Se Pb Se Pb Se Pb Se Sr N Zn N Sr Sr N Zn N Sr Sr N Zn N Sr Sr N Zn N Sr Sr N Zn N Sr Sr N Zn N Sr Sr N Zn N Sr Sr N Zn N Sr Sr N Zn N Sr Sr N Zn N Sr Sr N Zn N Sr Sr N Zn N Sr Sr N Zn N Sr Sr N Zn N Sr Sr N Zn N Sr Sr N Zn N Sr Sr N Zn N Sr Sr N Zn N Sr Sr N Zn N Sr Sr N Zn N Sr", "substrate_atoms": 64, "positions_from_the_learned_potential_A": [[2.17, 2.17, 6.9], [8.69, 8.68, 6.88], [8.69, 8.69, 9.78], [2.17, 2.17, 9.78], [2.17, 2.17, 12.99], [0.0, 0.0, 12.99], [0.0, 0.0, 16.06], [2.17, 2.17, 16.06], [2.17, 2.17, 19.13], [0.0, 0.0, 19.13], [0.0, 0.0, 22.2], [2.17, 2.17, 22.2], [2.04, 2.22, 25.43], [0.0, 8.67, 25.3], [8.21, 8.54, 29.07], [2.21, 2.3, 28.43], [2.17, 6.52, 6.9], [8.69, 4.34, 6.88], [8.69, 4.34, 9.78], [2.17, 6.51, 9.78], [2.17, 6.52, 12.99], [0.0, 4.35, 12.99], [0.0, 4.35, 16.06], [2.17, 6.52, 16.06], [2.17, 6.52, 19.13], [0.0, 4.35, 19.13], [0.0, 4.35, 22.2], [2.17, 6.52, 22.2], [2.06, 6.52, 25.29], [8.67, 4.38, 25.3], [0.37, 4.65, 29.02], [2.32, 6.5, 28.31], [6.51, 2.17, 6.9], [4.34, 8.68, 6.88], [4.34, 8.69, 9.78], [6.51, 2.17, 9.78], [6.52, 2.17, 12.99], [4.35, 0.0, 12.99], [4.35, 0.0, 16.06], [6.52, 2.17, 16.06], [6.52, 2.17, 19.13], [4.35, 0.0, 19.13], [4.35, 0.0, 22.2], [6.52, 2.17, 22.2], [6.64, 2.14, 25.38], [4.33, 0.05, 25.31], [4.28, 0.04, 28.05], [6.51, 2.07, 28.43], [6.51, 6.52, 6.9], [4.34, 4.34, 6.88], [4.34, 4.34, 9.78], [6.51, 6.51, 9.78], [6.52, 6.52, 12.99], [4.35, 4.35, 12.99], [4.35, 4.35, 16.06], [6.52, 6.52, 16.06], [6.52, 6.52, 19.13], [4.35, 4.35, 19.13], [4.35, 4.35, 22.2], [6.52, 6.52, 22.2], [6.62, 6.53, 25.27], [4.35, 4.32, 25.3], [4.42, 4.27, 28.05], [6.42, 6.54, 28.29], [4.26, 6.68, 54.56], [5.13, 0.59, 54.29], [5.13, 0.59, 52.47], [5.12, 0.59, 50.65], [4.25, 6.68, 50.47], [5.12, 0.6, 48.14], [4.26, 6.68, 47.95], [4.25, 6.68, 46.12], [4.25, 6.68, 44.29], [5.12, 0.6, 44.1], [4.26, 6.68, 41.77], [5.12, 0.59, 41.58], [5.12, 0.6, 39.75], [5.12, 0.59, 37.92], [4.25, 6.68, 37.73], [5.12, 0.6, 35.41], [4.26, 6.67, 35.3], [5.95, 3.23, 33.5], [5.9, 3.24, 31.7], [5.12, 0.77, 31.27], [6.0, 3.2, 54.56], [6.87, 5.81, 54.29], [6.86, 5.81, 52.47], [6.86, 5.81, 50.65], [5.99, 3.2, 50.47], [6.86, 5.81, 48.14], [5.99, 3.2, 47.95], [5.99, 3.2, 46.12], [5.99, 3.2, 44.29], [6.86, 5.81, 44.1], [5.99, 3.2, 41.77], [6.86, 5.81, 41.58], [6.86, 5.81, 39.75], [6.86, 5.81, 37.92], [5.99, 3.2, 37.73], [6.85, 5.81, 35.39], [6.0, 3.2, 35.3], [7.75, 8.4, 33.24], [7.7, 8.46, 31.38], [6.59, 5.81, 31.29], [0.79, 4.94, 54.56], [1.65, 7.54, 54.29], [1.65, 7.55, 52.47], [1.65, 7.54, 50.65], [0.78, 4.94, 50.47], [1.65, 7.55, 48.14], [0.78, 4.94, 47.95], [0.78, 4.94, 46.12], [0.78, 4.94, 44.29], [1.65, 7.55, 44.1], [0.78, 4.94, 41.77], [1.65, 7.55, 41.58], [1.65, 7.55, 39.75], [1.65, 7.55, 37.92], [0.78, 4.94, 37.73], [1.65, 7.55, 35.39], [0.77, 4.94, 35.03], [2.52, 1.44, 33.51], [2.49, 1.45, 31.72], [1.92, 7.55, 31.25], [2.52, 1.46, 54.56], [3.39, 4.07, 54.29], [3.39, 4.07, 52.47], [3.38, 4.07, 50.65], [2.51, 1.46, 50.47], [3.39, 4.07, 48.14], [2.52, 1.46, 47.95], [2.52, 1.46, 46.12], [2.52, 1.46, 44.29], [3.39, 4.07, 44.1], [2.52, 1.46, 41.77], [3.39, 4.07, 41.58], [3.39, 4.07, 39.75], [3.38, 4.07, 37.92], [2.52, 1.46, 37.73], [3.39, 4.07, 35.41], [2.51, 1.46, 35.31], [4.25, 6.69, 33.49], [4.24, 6.7, 31.7], [3.35, 3.94, 31.29], [7.74, 8.42, 54.56], [8.61, 2.33, 54.29], [8.6, 2.33, 52.47], [8.6, 2.33, 50.65], [7.73, 8.42, 50.47], [8.6, 2.33, 48.14], [7.73, 8.42, 47.95], [7.73, 8.42, 46.12], [7.73, 8.42, 44.29], [8.6, 2.33, 44.1], [7.73, 8.42, 41.77], [8.6, 2.33, 41.58], [8.6, 2.33, 39.75], [8.6, 2.33, 37.92], [7.73, 8.42, 37.73], [8.6, 2.33, 35.39], [7.73, 8.41, 35.06], [0.73, 4.94, 33.21], [0.73, 4.89, 31.34], [8.6, 2.3, 31.35]], "relaxed_positions_A": [[2.17, 2.17, 6.9], [8.69, 8.68, 6.88], [8.69, 8.69, 9.78], [2.17, 2.17, 9.78], [2.17, 2.17, 12.99], [0.0, 0.0, 12.99], [0.0, 0.0, 16.06], [2.17, 2.17, 16.06], [2.17, 2.17, 19.13], [0.0, 0.0, 19.13], [0.0, 0.0, 22.2], [2.17, 2.17, 22.2], [2.04, 2.22, 25.39], [0.0, 8.69, 25.29], [8.22, 8.54, 29.04], [2.19, 2.32, 28.43], [2.17, 6.52, 6.9], [8.69, 4.34, 6.88], [8.69, 4.34, 9.78], [2.17, 6.51, 9.78], [2.17, 6.52, 12.99], [0.0, 4.35, 12.99], [0.0, 4.35, 16.06], [2.17, 6.52, 16.06], [2.17, 6.52, 19.13], [0.0, 4.35, 19.13], [0.0, 4.35, 22.2], [2.17, 6.52, 22.2], [2.07, 6.52, 25.26], [8.68, 4.37, 25.3], [0.36, 4.64, 28.99], [2.28, 6.52, 28.29], [6.51, 2.17, 6.9], [4.34, 8.68, 6.88], [4.34, 8.69, 9.78], [6.51, 2.17, 9.78], [6.52, 2.17, 12.99], [4.35, 0.0, 12.99], [4.35, 0.0, 16.06], [6.52, 2.17, 16.06], [6.52, 2.17, 19.13], [4.35, 0.0, 19.13], [4.35, 0.0, 22.2], [6.52, 2.17, 22.2], [6.63, 2.15, 25.35], [4.33, 0.02, 25.27], [4.28, 0.05, 28.03], [6.49, 2.08, 28.43], [6.51, 6.52, 6.9], [4.34, 4.34, 6.88], [4.34, 4.34, 9.78], [6.51, 6.51, 9.78], [6.52, 6.52, 12.99], [4.35, 4.35, 12.99], [4.35, 4.35, 16.06], [6.52, 6.52, 16.06], [6.52, 6.52, 19.13], [4.35, 4.35, 19.13], [4.35, 4.35, 22.2], [6.52, 6.52, 22.2], [6.61, 6.53, 25.25], [4.36, 4.33, 25.27], [4.39, 4.3, 28.03], [6.44, 6.54, 28.27], [4.26, 6.67, 54.56], [5.13, 0.59, 54.29], [5.12, 0.59, 52.47], [5.12, 0.59, 50.65], [4.25, 6.67, 50.47], [5.12, 0.59, 48.14], [4.25, 6.68, 47.95], [4.25, 6.68, 46.12], [4.25, 6.67, 44.3], [5.12, 0.59, 44.11], [4.25, 6.68, 41.77], [5.12, 0.59, 41.58], [5.12, 0.59, 39.75], [5.12, 0.59, 37.93], [4.25, 6.68, 37.74], [5.11, 0.6, 35.4], [4.25, 6.68, 35.3], [5.97, 3.22, 33.5], [5.94, 3.21, 31.7], [5.14, 0.76, 31.27], [6.0, 3.2, 54.56], [6.86, 5.8, 54.29], [6.86, 5.8, 52.47], [6.86, 5.8, 50.65], [5.99, 3.2, 50.47], [6.86, 5.81, 48.14], [5.99, 3.2, 47.95], [5.99, 3.2, 46.12], [5.99, 3.2, 44.3], [6.86, 5.81, 44.11], [5.99, 3.2, 41.77], [6.86, 5.81, 41.58], [6.86, 5.81, 39.75], [6.86, 5.81, 37.93], [5.99, 3.2, 37.74], [6.84, 5.8, 35.39], [6.0, 3.21, 35.31], [7.75, 8.39, 33.23], [7.7, 8.44, 31.37], [6.6, 5.81, 31.27], [0.78, 4.94, 54.56], [1.65, 7.54, 54.29], [1.65, 7.54, 52.47], [1.64, 7.54, 50.65], [0.77, 4.94, 50.47], [1.64, 7.54, 48.14], [0.77, 4.94, 47.95], [0.77, 4.94, 46.12], [0.77, 4.94, 44.3], [1.64, 7.54, 44.11], [0.77, 4.94, 41.77], [1.64, 7.54, 41.58], [1.64, 7.54, 39.75], [1.64, 7.54, 37.93], [0.77, 4.94, 37.74], [1.66, 7.55, 35.39], [0.76, 4.94, 35.04], [2.51, 1.44, 33.51], [2.5, 1.45, 31.71], [1.92, 7.53, 31.24], [2.52, 1.46, 54.56], [3.39, 4.07, 54.29], [3.38, 4.07, 52.47], [3.38, 4.07, 50.65], [2.51, 1.46, 50.47], [3.38, 4.07, 48.14], [2.51, 1.46, 47.95], [2.51, 1.46, 46.12], [2.51, 1.46, 44.3], [3.38, 4.07, 44.11], [2.51, 1.46, 41.77], [3.38, 4.07, 41.58], [3.38, 4.07, 39.75], [3.38, 4.07, 37.93], [2.51, 1.46, 37.74], [3.39, 4.06, 35.4], [2.51, 1.46, 35.32], [4.25, 6.68, 33.49], [4.24, 6.67, 31.69], [3.34, 3.93, 31.27], [7.74, 8.41, 54.56], [8.6, 2.33, 54.29], [8.6, 2.33, 52.47], [8.59, 2.33, 50.65], [7.72, 8.41, 50.47], [8.6, 2.33, 48.14], [7.73, 8.41, 47.95], [7.73, 8.41, 46.12], [7.73, 8.41, 44.3], [8.6, 2.33, 44.11], [7.73, 8.41, 41.77], [8.6, 2.33, 41.58], [8.6, 2.33, 39.75], [8.59, 2.33, 37.93], [7.73, 8.41, 37.74], [8.59, 2.33, 35.39], [7.74, 8.41, 35.06], [0.73, 4.94, 33.21], [0.75, 4.89, 31.35], [8.59, 2.3, 31.32]], "largest_force_eV_per_A": 0.067}, "notes_on_the_results": {"warnings": ["Spin–orbit coupling may close or invert PbSe's gap, so its edges may be out by a few tenths of an eV.", "Alone, the slab of Sr₂ZnN₂ has states deep in its gap, as a face that isn't fully reconstructed does. Its bare levels, the dipole and the work may therefore be far from a real surface's, and so may the line-up where the crystals hardly bond.", "The comparison with measurements had no search of the whole zone, and took every spin–orbit shift from r²SCAN, so it doesn't test how the edges of PbSe are found here."]}, "run_times": ["structure search with the learned potential PET-MAD and D3 (164 atoms): 159 s on 16 vCPUs (Intel Xeon).", "r²SCAN+rVV10 potentials and edges of a bulk crystal in our DFT code, 2 runs (2 to 5 atoms): 4 s each on 16 vCPUs (AMD EPYC).", "HSE06 band edges of a bulk crystal in our DFT code, 2 runs (2 to 5 atoms): 6 s each on 16 vCPUs (AMD EPYC).", "r²SCAN+rVV10 relaxation of a slab in our DFT code, 3 runs (64 to 164 atoms): 78 to 877 s each on 16 vCPUs (Intel Xeon).", "r²SCAN+rVV10 single point of a slab in our DFT code (164 atoms): 469 s on 60 vCPUs (Intel Xeon).", "r²SCAN+rVV10 single point of a slab in our DFT code, 2 runs (64 to 100 atoms): 47 to 183 s each on 16 vCPUs (AMD EPYC, Intel Xeon).", "HSE06 band edges of PbSe, at listed points and over the zone, in our DFT code (2 atoms): 9 s on 16 vCPUs (Intel Xeon).", "HSE06 band edges of PbSe over the zone, without and with spin–orbit coupling, each started from r²SCAN, in our DFT code (2 atoms): 41 s on 16 vCPUs (Intel Xeon).", "HSE06 band edges of Sr₂ZnN₂, at listed points and over the zone, in our DFT code (5 atoms): 13 s on 16 vCPUs (Intel Xeon)."]}